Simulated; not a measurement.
{"film": "amorphous In–Ga–Mg oxide (In:Ga:Mg = 1:1:1)", "defect": "an oxygen vacancy", "series": "Oxygen vacancies in amorphous In–Ga–Mg oxide (In:Ga:Mg = 1:1:1), from site to site", "method": "Plane-wave PAW DFT in our DFT code, at the one k-point (¼, ¼, ¼) and at the film's own fixed lattice. r²SCAN found the structures, with the middle of a smooth cutoff at 330 eV in the searches and then at 540 eV. HSE06, DD-PBE0 and HISS are single points at those structures, at 510 eV. DD-PBE0 has 1/ε∞ = 0.3 of exact exchange, by the film's calculated ε∞, and HISS is a double range-separated hybrid. An even number of electrons was relaxed without spin, and then tested for a lower magnetic state in r²SCAN, but in the hybrids only at saddles with a narrow gap. \"HSE06, relaxed\" is no single point, but has each structure converged again in HSE06. At each charge DFT relaxed starting structures about the site, and for a full shell that stayed there a learned potential proposed more. The lowest form at the site was taken, which needn't be the lowest in the cell. Where hops were searched, it then settled, step by step, into any lower minimum that it reaches with its electrons kept, either over less than 0.2 eV or, if that minimum is no hop away, by a way no higher than its lowest hop. Values are for the settled form unless they say otherwise. A vacancy lies at that O site of the perfect film which is left over when all O are matched to those by the least movement, so it can move while trapped electrons stay on some of the same metals. An ionised one often settles at another site, and its main level then includes that move. Annealing, which wasn't done, would let an ionised one find lower sites and the glass close up further about it, and so raise its levels. Where no other start held two electrons, some moved metals or an O by 1 to 3 Å to make room for them, and how fast such a form arises is unknown. A hop moves an O or H by over 1.5 Å to another site, or changes what an H is bonded to. It keeps any trapped electrons at every minimum and saddle on its way, and in r²SCAN has a barrier back of at least 0.15 eV. Its barrier is r²SCAN's highest saddle over the start, with no zero-point energy or correction for images. Where it has several, those within 0.1 eV of that one were tested too, and some lower ones, as where its prefactor is large. Its rate adds the waiting time over any of them that lengthens the wait by a quarter or more in some method. An untested one may still be the slowest. A rate is along that one way, and counts no time in any minimum but the start. A hop's end may fall further. A single hop may be undone, so these aren't the activation energies of diffusion. Climbing-image nudged elastic bands (NEBs) ran towards the likeliest neighbouring minima. A saddle was sought at each hump, and any that converged was relaxed down both sides, until saddles, or NEBs with no hump, joined the two ends, or a few rounds had run. The lowest hops found are given, with each sort of end in turn. Rates are from harmonic transition-state theory with quantum modes and no thermal expansion, times Skodje and Truhlar's tunnelling factor for a parabolic barrier. A prefactor is one saddle's rate divided by exp(−barrier/kT), so it includes the zero-point energy, which the barrier leaves out. Every method's rate has r²SCAN's prefactor, in which any other mode within 15 cm⁻¹ of zero counts as 15. The modes are the whole cell's, at the lower cutoff. Structures and charges are r²SCAN's. A metal counts as bonded to O and to H within 2.65 and 2.45 Å for In, 2.35 and 2.2 Å for Ga and 2.65 and 2.45 Å for Mg. A bond to O is broken or made if it passes that by 0.15 Å on both sides. Coordinates are in Å from the O, the vacant site, the H or the middle of two H.", "film's_making": "The film is modelled by 6 cubic and periodic cells of 154 atoms, with no surface and no hydrogen of their own. They're fully oxidised (In at +3, Ga at +3, Mg at +2), so no cation dopes them, and they have no carriers. A learned potential cooled each from a melt, at 30 K/ps from 1,900 to 700 K, at no pressure. Its cations began mixed at random, and cells so small can't show whether they would separate. r²SCAN relaxed the cells to zero pressure, though a cube keeps a shear stress, mostly of 1 to 2 GPa, and aged them: it put a vacancy (neutral, and +2) or a proton at each O, or a hydride beside each metal atom, relaxed, undid that and relaxed again, and kept forms that were over 0.04 eV lower with no O–O or metal–metal bond. A wider search can still find lower ones. A sputtered or ALD film isn't made so, and its structure may differ.", "known_errors": "A random sample of defects was repeated, across some tens of amorphous oxides of In or Sn with various other cations. At the same structures, 55 r²SCAN barriers differed in VASP by 0.04 eV (root mean square; 5% of their mean). Against the RPA at the same structures, 227 barriers differed by 14% of their mean in r²SCAN, 8% in HSE06, 7% in DD-PBE0 and 18% in HISS (root mean squares). On average r²SCAN's were 7% lower, and HISS's 7% higher. The following tests are of the same methods in amorphous In–Ga–Zn oxides, and not in this film. At 34 sites r²SCAN's search was repeated with twice the effort and another seed. Of their 50 lowest barriers, 37 stayed within 0.05 eV. The rest moved by a median of 24%, and three several-fold, mostly as the defect began in another form. At the full cutoff and with opposite finite differences, 12 hops' r²SCAN prefactors moved by 0.08 of a decade (root mean square; 20%), but the harmonic approximation itself wasn't tested. Converged again in cells eight times as large, in r²SCAN at the lower cutoff, 61 barriers moved by 0.10 eV (root mean square; 12% of their mean), and most where the defect rearranges the film widely. Nine more had saddles whose filled level lay over r²SCAN's conduction edge or within 0.3 eV of it, and at least four of those ionised. Even with their electrons kept at the defect, the nine fell by 25% on average (17% in HSE06 at those structures), and two by over 75%. ", "lab_check": "Nothing that this method gives for defects in this film has been checked against measurements. Against six measured amorphous oxides with Sn or Mg, HSE06's gaps were on average 31% too narrow, and HISS's and DD-PBE0's 12 and 15% off (root mean squares). What follows is of the same method in oxides of In, Ga and Zn alone. We found no measured barrier or rate that is known to be this defect's, so these values are unchecked. Models of films' anneals and transistors' drift that were built on like calculations have missed their tests against measurements.", "cell": {"atoms": "In22 Ga22 Mg22 O88", "side_Å": 12.51, "film's_density_g/cm³": 5.2}, "site": "cell 5, site 130 (In2GaMg), an O that was chosen at random, apart from its cell's others", "charges": [{"charge": "+2", "start": {"vacant_O_site_in_the_perfect_film": {"its_metals_(and_how_many_O_each_has)": "Mg at 2.03 Å (6 O), In at 2.07 Å (5 O), Ga at 2.09 Å (5 O), In at 2.19 Å (6 O)", "Bader_charge_e": -1.39, "electron's_potential_energy_over_the_mean_at_O_eV": 0.24}}, "search": "12 relaxations at neighbouring places, 17 NEBs and 19 saddles", "hops": [{"hop": "the vacancy moves", "saddles_on_the_way": 3, "at_the_highest": "a rearrangement on the way", "film's_change": {"furthest_move": "O by 1.71 Å", "move_over_0.5_Å": "9 O, 1 In and 2 Ga", "bonds_broken": "3 In–O, 2 Ga–O and 1 Mg–O", "bonds_made": "5 In–O, 2 Ga–O and 1 Mg–O"}, "saddle": {"its_unstable_mode_moves_most": "Ga", "moving_O's_metals": "Mg at 1.91 Å (5 O), In at 2.08 Å (6 O)", "atoms_within_3.5_Å_of_the_moving_O_xyz": "O 0.00 0.00 0.00; Mg -1.51 -0.46 1.09; In 1.47 0.26 1.45; Ga -0.15 2.45 0.25; Mg 0.62 -2.66 0.59; O 0.43 2.36 -1.44; In -1.49 -1.36 -1.99; O -1.98 2.16 0.50; O -2.82 -0.80 -0.49; O 2.91 0.66 -0.11; O -0.44 0.39 2.96; O -1.13 -2.31 1.66; O 0.92 2.47 1.70; O 0.12 -2.55 -1.97; Mg 1.70 1.26 -2.45; O 1.59 -1.78 2.27; O 2.27 -0.58 -2.50; O -1.97 0.46 -2.81", "imaginary_wavenumber_cm⁻¹": 170}, "end": {"metals_about_the_emptied_site": "In2Ga"}, "end_over_the_start_eV": {"r²SCAN": -0.41, "HSE06": -0.35, "DD-PBE0": -0.33, "HISS": -0.28, "HSE06, relaxed": -0.37}, "barrier's_range_across_methods": {"eV": 0.04, "percent_of_their_mean": 5}, "zero-point_change_eV": -0.03, "rates": {"100 °C": {"prefactor_THz": 11.0, "log10_of_the_rate_per_second": {"r²SCAN": 3.4, "HSE06": 3.2, "DD-PBE0": 3.0, "HISS": 2.8, "HSE06, relaxed": 3.2}, "range_in_decades": 0.5}, "250 °C": {"prefactor_THz": 11.0, "log10_of_the_rate_per_second": {"r²SCAN": 6.1, "HSE06": 6.0, "DD-PBE0": 5.9, "HISS": 5.8, "HSE06, relaxed": 6.0}, "range_in_decades": 0.4}, "400 °C": {"prefactor_THz": 11.0, "log10_of_the_rate_per_second": {"r²SCAN": 7.7, "HSE06": 7.6, "DD-PBE0": 7.5, "HISS": 7.4, "HSE06, relaxed": 7.6}, "range_in_decades": 0.3}}}, {"hop": "the vacancy moves", "saddles_on_the_way": 2, "film's_change": {"furthest_move": "O by 2.10 Å", "move_over_0.5_Å": "5 O, 1 In and 1 Ga", "bonds_broken": "2 In–O, 2 Ga–O and 2 Mg–O", "bonds_made": "1 In–O, 1 Ga–O and 1 Mg–O"}, "saddle": {"its_unstable_mode_moves_most": "O", "moving_O's_metals": "In at 2.03 Å (5 O), In at 2.05 Å (4 O)", "imaginary_wavenumber_cm⁻¹": 114}, "end": {"metals_about_the_emptied_site": "In3Mg"}, "end_over_the_start_eV": {"r²SCAN": 0.46, "HSE06": 0.42, "DD-PBE0": 0.41, "HISS": 0.36, "HSE06, relaxed": 0.42}, "barrier_eV": {"HSE06": 0.67, "DD-PBE0": 0.65, "HISS": 0.6, "HSE06, relaxed": 0.67}, "barrier's_range_across_methods": {"eV": 0.12, "percent_of_their_mean": 19}, "zero-point_change_eV": 0.02, "other_saddles_that_slow_it": [{"over_r²SCAN's_highest_eV": {"r²SCAN": -0.01, "HSE06": 0.06, "DD-PBE0": 0.09, "HISS": 0.16}, "imaginary_wavenumber_cm⁻¹": 170, "zero-point_change_eV": -0.03, "prefactor_THz": {"100 °C": 11.0, "250 °C": 11.0, "400 °C": 11.0}}], "rates": {"100 °C": {"prefactor_THz": 1.2, "log10_of_the_rate_per_second": {"r²SCAN": 2.3, "HSE06": 2.8, "DD-PBE0": 2.8, "HISS": 2.8, "HSE06, relaxed": 2.8}, "range_in_decades": 0.6}, "250 °C": {"prefactor_THz": 1.4, "log10_of_the_rate_per_second": {"r²SCAN": 5.1, "HSE06": 5.5, "DD-PBE0": 5.6, "HISS": 5.7, "HSE06, relaxed": 5.6}, "range_in_decades": 0.5}, "400 °C": {"prefactor_THz": 1.5, "log10_of_the_rate_per_second": {"r²SCAN": 6.7, "HSE06": 7.0, "DD-PBE0": 7.1, "HISS": 7.2, "HSE06, relaxed": 7.1}, "range_in_decades": 0.5}}, "notes": ["Its rates count the other saddle given too, while the barrier and the prefactor beside them are those of r²SCAN's highest alone. A height over it is from single points at both saddles, as the search left them, with spin tested only at a narrow gap. Relaxed HSE06 takes HSE06's."]}, {"hop": "the vacancy moves", "saddles_on_the_way": 2, "film's_change": {"furthest_move": "O by 3.06 Å", "move_over_0.5_Å": "5 O, 2 In and 1 Ga", "bonds_broken": "3 In–O, 1 Ga–O and 1 Mg–O", "bonds_made": "3 In–O, 1 Ga–O and 1 Mg–O"}, "saddle": {"its_unstable_mode_moves_most": "O", "moving_O's_metals": "In at 1.97 Å (4 O), In at 2.15 Å (5 O)", "atoms_within_3.5_Å_of_the_moving_O_xyz": "O 0.00 0.00 0.00; In 0.13 1.07 1.65; In -1.02 -1.74 -0.73; O -0.36 -0.91 -2.58; O -1.84 -1.76 1.19; O 2.51 0.42 -1.48; O -0.82 2.74 0.84; Mg -0.13 -2.32 1.92; Mg -1.81 2.32 -0.79; O 0.35 -3.12 0.21; Ga -1.03 0.75 -2.93; O -0.42 2.39 -2.28", "imaginary_wavenumber_cm⁻¹": 131}, "end": {"metals_about_the_emptied_site": "InGaMg"}, "end_over_the_start_eV": {"r²SCAN": 0.52, "HSE06": 0.42, "DD-PBE0": 0.38, "HISS": 0.31, "HSE06, relaxed": 0.42}, "barrier_eV": {"HSE06": 1.44, "DD-PBE0": 1.46, "HISS": 1.48, "HSE06, relaxed": 1.44}, "barrier's_range_across_methods": {"eV": 0.05, "percent_of_their_mean": 3}, "zero-point_change_eV": 0.0, "rates": {"100 °C": {"prefactor_THz": 2.7, "log10_of_the_rate_per_second": {"r²SCAN": -6.9, "HSE06": -7.1, "DD-PBE0": -7.2, "HISS": -7.6, "HSE06, relaxed": -7.0}, "range_in_decades": 0.7}, "250 °C": {"prefactor_THz": 2.9, "log10_of_the_rate_per_second": {"r²SCAN": -1.3, "HSE06": -1.5, "DD-PBE0": -1.6, "HISS": -1.8, "HSE06, relaxed": -1.4}, "range_in_decades": 0.5}, "400 °C": {"prefactor_THz": 3.0, "log10_of_the_rate_per_second": {"r²SCAN": 1.7, "HSE06": 1.7, "DD-PBE0": 1.6, "HISS": 1.4, "HSE06, relaxed": 1.7}, "range_in_decades": 0.4}}}]}, {"charge": "0", "start": {"vacant_O_site_in_the_perfect_film": {"its_metals_(and_how_many_O_each_has)": "Mg at 2.03 Å (6 O), In at 2.07 Å (5 O), Ga at 2.09 Å (5 O), In at 2.19 Å (6 O)", "Bader_charge_e": -1.39, "electron's_potential_energy_over_the_mean_at_O_eV": 0.24}, "trapped_electrons": {"of_the_highest_filled_level": "In with 4 O has 26% (and gains 0.90 e), In with 5 O has 6% (and gains 0.19 e)", "closest_of_those_metals": "In–In at 2.97 Å, against 3.20 in the perfect film"}}, "search": "13 relaxations at neighbouring places, 14 NEBs and 14 saddles", "ionising": "It can give electrons to the conduction band. In r²SCAN the lowest such way found has its top 0.47 eV over the start. That is only an upper bound, and has no rate, since the band lies well over its true edge at this k-point. That way is lower than any hop that was found at this charge, so in r²SCAN it would probably ionise first.", "hops": [{"hop": "the vacancy moves", "saddles_on_the_way": 2, "at_the_highest": "a rearrangement on the way", "film's_change": {"furthest_move": "O by 2.98 Å", "move_over_0.5_Å": "3 O, 2 In and 1 Mg", "bonds_broken": "3 In–O and 1 Mg–O", "bonds_made": "2 In–O and 1 Mg–O"}, "saddle": {"its_unstable_mode_moves_most": "O", "moving_O's_metals": "In at 2.12 Å (5 O), Mg at 2.14 Å (5 O), Mg at 2.27 Å (5 O), In at 2.49 Å (4 O)", "atoms_within_3.5_Å_of_the_moving_O_xyz": "O 0.00 0.00 0.00; In -0.92 -1.30 -1.40; Mg 1.51 0.83 -1.27; Mg -1.39 -0.07 1.79; In -1.68 1.64 -0.83; In 2.45 -1.06 0.80; O 2.62 0.97 0.42; O 0.65 -0.50 -2.71; In 1.42 1.70 1.96; O -0.80 -2.18 1.89; O -0.55 1.78 2.53; O 1.63 -0.47 2.65", "imaginary_wavenumber_cm⁻¹": 216}, "end": {"trapped_electrons": {"in_a_bond_or_lone_pair_whose_level_is_mixed_with_r²SCAN's_highest_valence_state,_or_lies_under_it": "In with 3 O (and gains 0.74 e), In with 4 O (and gains 0.50 e)", "closest_of_those_metals": "In–In at 2.88 Å, against 3.38 in the perfect film"}, "metals_about_the_emptied_site": "In2Mg2"}, "end_over_the_start_eV": {"r²SCAN": 0.35, "HSE06": 0.26, "DD-PBE0": 0.17, "HISS": 0.0, "HSE06, relaxed": 0.26}, "barrier_eV": {"HSE06": 1.39, "DD-PBE0": 1.51, "HISS": 1.62, "HSE06, relaxed": 1.41}, "barrier's_range_across_methods": {"eV": 0.38, "percent_of_their_mean": 26}, "zero-point_change_eV": -0.05, "rates": {"100 °C": {"prefactor_THz": 130.0, "log10_of_the_rate_per_second": {"HSE06": -4.7, "DD-PBE0": -6.2, "HISS": -7.8, "HSE06, relaxed": -4.9}, "range_in_decades": 3.1}, "250 °C": {"prefactor_THz": 120.0, "log10_of_the_rate_per_second": {"HSE06": 0.7, "DD-PBE0": -0.4, "HISS": -1.5, "HSE06, relaxed": 0.5}, "range_in_decades": 2.2}, "400 °C": {"prefactor_THz": 120.0, "log10_of_the_rate_per_second": {"HSE06": 3.6, "DD-PBE0": 2.8, "HISS": 1.9, "HSE06, relaxed": 3.5}, "range_in_decades": 1.7}}, "notes": ["At the saddle, in r²SCAN, the highest filled level lies over the conduction edge or within 0.3 eV of it, so in a larger cell the band may take its electrons.", "At the saddle, in HISS, two electrons are unpaired, though the structure was found without spin."]}], "notes": ["The search went on past any minimum in which its electrons stayed on the same two metals, or in the same lone pair of a Sn, Sb or Ge, and counted that as its own site."]}], "note_on_the_runs": "A run of rough relaxations has up to four, with the time of all and the steps of the longest.", "run_times": ["rough r²SCAN relaxations of a search, in our DFT code, 7 runs (153 atoms): 73 to 1,091 s each on 4 vCPUs (AMD EPYC, Intel Xeon).", "rough r²SCAN bands, with their saddles and descents, in our DFT code, 31 runs (153 atoms): 265 to 2,566 s each on 4 vCPUs (AMD EPYC, Intel Xeon).", "r²SCAN saddle search and single point, in our DFT code, 5 runs (153 atoms): 189 to 682 s each on 8 vCPUs (AMD EPYC, Intel Xeon).", "single points in HSE06, DD-PBE0, HISS, with the search for lower states, in our DFT code, 8 runs (153 atoms): 38 to 235 s each on one H100.", "HSE06 saddle search and single point, in our DFT code, 4 runs (153 atoms): 28 to 29 s each on one H100.", "r²SCAN relaxation and single point, in our DFT code, 4 runs (153 atoms): 156 to 187 s each on 8 vCPUs (AMD EPYC, Intel Xeon).", "HSE06 relaxation and single point, in our DFT code, 4 runs (153 atoms): 24 to 34 s each on one H100.", "the whole cell's rough r²SCAN force constants, by finite differences, in our DFT code, 6 runs (153 atoms): 155 to 180 s each on one H100.", "single points in r²SCAN, HSE06, DD-PBE0, HISS, with the search for lower states, in our DFT code, 2 runs (153 atoms): 44 to 45 s each on one H100."]}